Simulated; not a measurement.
{"series": "Pairs of B on a site of Si with a defect on a site of Si in β-Si3N4, at the charge -2", "what_changes": "the partner", "about": "These values are gathered from the members' own records, and the series may have further members that aren't given here. A pair of members is compared in the methods that have both. The methods disagree on it if two put it in opposite orders, each by more than any stated margin, and it's otherwise too close to tell if one is within that margin. Signs are counted likewise. A percentage is null where the mean size is within the margin. Agreement between methods doesn't show that they're right.", "quantities": [{"quantity": "the relaxation volume with the Fermi level tied to the valence band's edge, in Å³", "methods_and_checks": ["Plane-wave PAW DFT, from supercells' stresses, with each method on its own lattice. Against measurements, and as a share of their mean size, HSE06 missed the volumes of 12 dopants in Si, Ge, GaAs and diamond by 20% on average, the pressure shifts of 16 levels in Si, Ge, GaAs and InP by 19%, and the traceless dipoles of 6 defects in Si and diamond by 26%, with every clear sign right. Most of those levels' shifts are largely the band's own. No other host was checked, and so no oxide or nitride."], "members": [{"member": "Al on a site of Si", "note": "In the search this pair lay above its separated parts at every Fermi level, so it isn't bound, and would last only while they can't move.", "HSE06": -2.0, "DD-r²SCAN": -1.8, "r²SCAN": -1.8}, {"member": "B on a site of Si", "note": "In the search this pair lay above its separated parts at every Fermi level, so it isn't bound, and would last only while they can't move.", "HSE06": -13.7, "DD-r²SCAN": -13.1, "r²SCAN": -13.2}, {"member": "Mg on a site of Si", "HSE06": 3.1, "DD-r²SCAN": 3.2, "r²SCAN": 3.2}, {"member": "P on a site of Si", "note": "In the search this pair lay above its separated parts at every Fermi level, so it isn't bound, and would last only while they can't move.", "HSE06": -4.8, "DD-r²SCAN": -4.6, "r²SCAN": -4.4}, {"member": "Ti on a site of Si", "note": "In the search this pair lay above its separated parts at every Fermi level, so it isn't bound, and would last only while they can't move.", "HSE06": 2.7, "DD-r²SCAN": 3.0, "r²SCAN": 2.8}], "agreement": {"margin": 0.7, "all methods": {"on_each_member's_sign": {"agree": 5, "disagree": 0}, "on_each_pair's_order": {"agree": 9, "disagree": 0, "too_close_to_tell": 1}}, "DD-r²SCAN against HSE06": {"on_each_member's_sign": {"agree": 5, "disagree": 0}, "on_each_pair's_order": {"agree": 9, "disagree": 0, "too_close_to_tell": 1}, "mean_difference": 0.28, "mean_absolute_difference_as_percent_of_the_mean_size": 5.3, "mean_absolute_difference_in_changes_between_members_as_percent_of_their_mean_size": 2.7}, "r²SCAN against HSE06": {"on_each_member's_sign": {"agree": 5, "disagree": 0}, "on_each_pair's_order": {"agree": 9, "disagree": 0, "too_close_to_tell": 1}, "mean_difference": 0.26, "mean_absolute_difference_as_percent_of_the_mean_size": 4.9, "mean_absolute_difference_in_changes_between_members_as_percent_of_their_mean_size": 2.7}}}]}